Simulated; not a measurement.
{"material": "Pm-3m Ba₃SnO(110) on R-3 ZnSnF₆(01-12)", "family": "metals on semiconductors and insulators", "design": {"substrate": "ZnSnF6", "film": "Ba3SnO", "fit": 1}, "method": "One abrupt interface between two stoichiometric slabs in vacuum, at 0 K, with the film strained to the substrate. Indices are on the axes of each space group's standard setting. Each crystal was relaxed beforehand in r²SCAN+rVV10 in VASP. The learned potential PET-MAD ranked its faces and endings, and with D3 chose the arrangement, and but for magnetic metals and some other magnets set the film's thinning and inner displacements and each slab's far face, which DFT holds as they are. r²SCAN+rVV10 in our DFT code (PAW, 480 eV, dipole correction) relaxed up to 6 Å on each side of the interface, and the same atoms of each slab alone, for up to three pairs of endings. The values are those of the pair with the highest work of separation less the cost of its two cuts, which is the potential's less what the bare slabs gain in DFT. Band edges are those of the unstrained bulk crystals in HSE06, plus any spin–orbit shift from r²SCAN in VASP, lined up by the atoms' potentials in each slab's middle, and followed to the interface along any field there.", "check_against_measurements": {"summary": "The barriers were compared with published measurements on 249 pairs, whatever face was measured and with a pair's two barriers related by its measured gap, and were 0.45 eV off for electrons and 0.53 for holes (root mean square), with the largest misses on wide gaps. Their differences between two substrates under one metal beat predicting none, though for electrons only narrowly without the gaps of over 5 eV, but those between two metals on one substrate didn't: they were 0.44 eV off against 0.38, though 70% of those measured at 0.2 eV or more had the right sign. The works were compared with those of 62 pairs, mostly from liquid drops on ceramics or glass and then raised by 28% (the median by which the solid metals' calculated surface energies exceed their liquids' measured surface tensions), and were 0.76 J/m² too high on average, most of all on nitrides, SiC and diamond, and their differences were worse than predicting none (1.04 against 0.54 J/m²). The dipole is unchecked. Where two metals' barriers were calculated to differ by 0.65 eV or more, the measured difference was typically a third of that, so a ranking of metals is the calculation's, and may not hold in real contacts. The 25 electron barriers that were calculated at 0.6 eV or less, with 1.5 eV or more for holes, were 0.5 eV too low on average. About a fifth of the library was added after this comparison: most of its magnets, ordered alloys and semimetals, every crystal of over 24 atoms, and those with Pr, Nd or a noble gas. Eleven electron barriers with those metals, seven of them Cr's, were then 0.77 eV off, or 0.43 without Cr on BN, which was 2.2 eV too low. Three more were stopped unfinished.", "properties": {"electron barrier": {"bar": "missed, with an error in a change of substrate of 0.63 eV, against a bar of 0.40 and 1.31 for predicting no change", "least_change_taken_as_resolved": "0.65 eV"}, "hole barrier": {"bar": "missed, with an error in a change of substrate of 0.80 eV, against a bar of 0.40 and 1.71 for predicting no change", "least_change_taken_as_resolved": "0.8 eV"}}, "failed": {"a barrier's change between two metals on one substrate": "an error of 0.44 eV, against a bar of 0.40 and 0.38 for predicting no change", "work of separation": "an error in a change of 1.04 J/m², against a bar of 0.45 and 0.54 for predicting no change"}}, "known_limit": "Against measurements of liquid metals on crystals with a gap, this method's works of separation did worse than predicting no change. They are those of ideal, clean faces, and can be many times the measured ones, above all on diamond, SiC and nitrides. Our DFT code often warns that a k-mesh, which is shifted off Γ, lacks the crystal's symmetry. For 107 bulk crystals with that warning, the HSE06 gaps were within 0.1 eV of VASP's. Its effect on the slabs is untested.", "warnings": ["Nothing tests how far the two crystals would react in time, or whether this interface could be grown. Other faces, endings or oxygen contents can give very different values."], "caution": "Some of these results are doubtful; see the notes after them.", "substrate": {"formula": "ZnSnF6", "space_group": "R-3", "lattice_lengths_A": [5.0, 5.0, 13.991], "face": "(01-12)", "cells_in_the_ending": 1, "outer_planes_before_relaxing": "F, F₂ at 1.3 Å, ZnSn at 1.8 Å, F₂ at 2.4 Å (the cut goes through a plane of F₂, and leaves it partly filled, with F)", "on_the_relaxed_bare_face": "each element's outermost atom lies at a depth of 0.0 Å for F, 1.7 Å for Sn and 2.0 Å for Zn", "hse06_gap_eV": 6.33, "r2scan_rvv10_gap_without_spin_orbit_coupling_eV": 4.55, "spin_orbit_coupling_included": true, "bare_ionisation_energy_eV": 11.96, "bare_electron_affinity_eV": 5.64}, "film": {"formula": "Ba3SnO", "space_group": "Pm-3m", "lattice_lengths_A": [5.438, 5.438, 5.438], "face": "(110)", "cells_in_the_ending": 1, "outer_planes_before_relaxing": "Ba, BaSnO at 1.9 Å (the cut goes through a plane of Ba₂, and leaves it partly filled, with Ba)", "on_the_relaxed_bare_face": "each element's outermost atom lies at a depth of 0.0 Å for Ba, 1.5 Å for O and 1.8 Å for Sn", "note": "The lattice lengths are the unstrained crystal's, and the bare levels the strained film's.", "bare_work_function_eV": 1.76}, "fit": "2 cells of Ba₃SnO(110) on 3 of ZnSnF₆(01-12), with [001] along [01-1-1], in 82.3 Å² and 150 atoms; the film is strained by +0.9% and −2.5% in the plane and +0.5% along its normal", "values": {"electron_barrier_eV": 0.09, "hole_barrier_eV": 6.24, "work_of_separation_J_per_m2": 1.91, "shortest_distance_across_A": 2.35, "interface_dipole_eV": -3.97}, "standard_errors": {"electron_barrier_eV": 0.2, "hole_barrier_eV": 0.2, "interface_dipole_eV": 0.2}, "definitions": {"electron_barrier_eV": "The substrate's conduction edge less the Fermi level.", "hole_barrier_eV": "The Fermi level less the substrate's valence edge.", "work_of_separation_J_per_m2": "The energy to part the interface into two relaxed slabs, with the film still strained.", "shortest_distance_across_A": "The shortest distance between an atom of the substrate and one of the film.", "interface_dipole_eV": "How far joining raises the film's levels against the substrate's, from where a common vacuum level puts them.", "standard_errors": "Rough allowances for tied endings, a field in a slab, charge in r²SCAN's bands or a semimetal's gap on the k-mesh. They aren't statistical, and leave out the method's own error."}, "search": ["the learned potential PET-MAD, with D3's dispersion, relaxed 32 placings, and has a work of separation of 1.71 J/m² for this one", "ZnSnF₆ ends, before relaxing and in one cell of its face, in F, F₂ at 1.3 Å, ZnSn at 1.8 Å, F₂ at 2.4 Å (the cut goes through a plane of F₂, and leaves it partly filled, with F)", "Ba₃SnO ends, before relaxing and in one cell of its face, in Ba, BaSnO at 1.9 Å (the cut goes through a plane of Ba₂, and leaves it partly filled, with Ba)"], "other_endings": [], "bonding": "shortest distance across 2.35 Å (Sn–F, the film's atom first); contacts within 1.17 times their covalent radii and 0.7 Å of both atoms' shortest: Ba–F 18.2 per nm² at 2.54–2.94 Å", "structure": {"cell_A": [[0.0, 5.485, 0.0], [-15.0, 0.0, 0.0], [0.0, 0.0, 44.8]], "symbols": "F F F Zn Sn F F F F F F Zn Sn F F F F F F Zn Sn F F F F F F Zn Sn F F F F F F Zn Sn F F F F F F Zn Sn F F F F F F Zn Sn F F F F F F Zn Sn F F F F F F Zn Sn F F F F F F Zn Sn F F F F F F Zn Sn F F F F F F Zn Sn F F F F F F Zn Sn F F F F F F Zn Sn F F F F F F Zn Sn F F F Ba Ba Sn O Ba Ba Ba Sn O Ba Ba Ba Sn O Ba Ba Ba Sn O Ba Ba Ba Sn O Ba Ba Ba Sn O Ba", "substrate_atoms": 120, "positions_from_the_learned_potential_A": [[-6.79, 4.76, 7.18], [-8.51, 2.9, 8.43], [-9.15, 0.16, 8.49], [-4.99, 1.8, 9.13], [-7.52, 4.57, 8.93], [-5.96, 3.46, 9.51], [-6.63, 0.79, 9.52], [-8.17, 4.37, 10.8], [-9.21, 1.62, 10.94], [-5.87, 5.19, 12.17], [-6.59, 2.42, 12.18], [-7.5, 4.13, 12.73], [-5.0, 1.39, 12.73], [-8.39, 0.37, 13.27], [-9.13, 3.08, 13.28], [-5.74, 1.16, 14.55], [-6.76, 3.89, 14.59], [-8.37, 1.98, 15.87], [-9.11, 4.69, 15.87], [-5.0, 0.93, 16.41], [-7.5, 3.67, 16.41], [-5.89, 2.65, 16.95], [-6.63, 5.36, 16.96], [-8.24, 3.44, 18.24], [-9.26, 0.69, 18.27], [-5.87, 4.26, 19.55], [-6.61, 1.48, 19.55], [-7.47, 3.2, 20.06], [-4.98, 0.45, 20.07], [-8.58, 4.82, 20.91], [-9.12, 2.11, 20.66], [-5.67, 0.15, 21.93], [-6.83, 2.97, 21.91], [-8.75, 0.1, 23.93], [-9.05, 2.73, 23.36], [-9.73, 4.4, 22.78], [-7.17, 1.97, 23.72], [-4.92, 5.35, 25.86], [-6.62, 3.93, 24.44], [-8.15, 2.16, 25.8], [-1.79, 4.76, 7.18], [-3.51, 2.9, 8.43], [-4.15, 0.16, 8.49], [-14.99, 1.8, 9.13], [-2.52, 4.57, 8.93], [-0.96, 3.46, 9.51], [-1.63, 0.79, 9.52], [-3.17, 4.37, 10.8], [-4.21, 1.62, 10.94], [-0.87, 5.19, 12.17], [-1.59, 2.42, 12.18], [-2.5, 4.13, 12.73], [-0.0, 1.39, 12.73], [-3.39, 0.37, 13.27], [-4.13, 3.08, 13.28], [-0.74, 1.16, 14.55], [-1.76, 3.89, 14.59], [-3.37, 1.98, 15.87], [-4.11, 4.69, 15.87], [-0.0, 0.93, 16.41], [-2.5, 3.67, 16.41], [-0.89, 2.65, 16.95], [-1.63, 5.36, 16.96], [-3.24, 3.44, 18.24], [-4.26, 0.69, 18.27], [-0.87, 4.26, 19.55], [-1.61, 1.48, 19.55], [-2.52, 3.2, 20.03], [-0.0, 0.46, 20.03], [-3.39, 4.89, 20.68], [-4.09, 2.1, 20.74], [-0.83, 0.28, 21.87], [-1.71, 2.94, 21.99], [-3.46, 1.11, 23.78], [-3.96, 3.94, 23.51], [-5.35, 5.4, 23.9], [-2.39, 2.78, 23.81], [-0.85, 1.56, 24.45], [-1.25, 4.4, 24.41], [-2.73, 2.83, 25.79], [-11.79, 4.76, 7.18], [-13.51, 2.9, 8.43], [-14.15, 0.16, 8.49], [-9.99, 1.8, 9.13], [-12.52, 4.57, 8.93], [-10.96, 3.46, 9.51], [-11.63, 0.79, 9.52], [-13.17, 4.37, 10.8], [-14.21, 1.62, 10.94], [-10.87, 5.19, 12.17], [-11.59, 2.42, 12.18], [-12.5, 4.13, 12.73], [-10.0, 1.39, 12.73], [-13.39, 0.37, 13.27], [-14.13, 3.08, 13.28], [-10.74, 1.16, 14.55], [-11.76, 3.89, 14.59], [-13.37, 1.98, 15.87], [-14.11, 4.69, 15.87], [-10.0, 0.93, 16.41], [-12.5, 3.67, 16.41], [-10.89, 2.65, 16.95], [-11.63, 5.36, 16.96], [-13.24, 3.44, 18.24], [-14.26, 0.69, 18.27], [-10.87, 4.26, 19.55], [-11.61, 1.48, 19.55], [-12.52, 3.21, 20.06], [-10.01, 0.48, 20.03], [-13.44, 4.88, 20.7], [-14.07, 2.09, 20.72], [-10.8, 0.23, 21.87], [-11.56, 3.0, 22.16], [-13.27, 1.11, 23.46], [-13.91, 3.86, 23.18], [-14.88, 0.04, 23.5], [-12.4, 2.83, 23.97], [-11.13, 1.76, 24.98], [-11.24, 4.39, 24.38], [-13.47, 3.04, 25.62], [-2.3, 0.18, 37.62], [-14.81, 2.92, 36.26], [-11.09, 2.92, 35.96], [-0.27, 0.18, 36.15], [-12.96, 0.18, 34.41], [-1.64, 0.18, 33.96], [-11.23, 2.92, 32.26], [-14.98, 2.92, 32.26], [-11.23, 0.18, 32.26], [-1.69, 0.18, 30.33], [-13.07, 0.19, 30.23], [-14.82, 3.01, 27.84], [-11.23, 2.92, 28.79], [-0.35, 0.04, 28.23], [-2.49, 0.17, 26.56], [-9.8, 0.18, 37.62], [-7.31, 2.92, 36.26], [-3.59, 2.92, 35.96], [-7.77, 0.18, 36.15], [-5.46, 0.18, 34.41], [-9.14, 0.18, 33.96], [-3.73, 2.92, 32.26], [-7.48, 2.92, 32.26], [-3.73, 0.18, 32.26], [-9.16, 0.14, 30.12], [-5.65, 0.24, 30.17], [-6.46, 3.53, 27.1], [-3.53, 2.92, 28.97], [-7.56, 5.34, 28.29], [-9.64, 0.17, 26.36]], "relaxed_positions_A": [[-6.79, 4.76, 7.18], [-8.51, 2.9, 8.43], [-9.15, 0.16, 8.49], [-4.99, 1.8, 9.13], [-7.52, 4.57, 8.93], [-5.96, 3.46, 9.51], [-6.63, 0.79, 9.52], [-8.17, 4.37, 10.8], [-9.21, 1.62, 10.94], [-5.87, 5.19, 12.17], [-6.59, 2.42, 12.18], [-7.5, 4.13, 12.73], [-5.0, 1.39, 12.73], [-8.39, 0.37, 13.27], [-9.13, 3.08, 13.28], [-5.74, 1.16, 14.55], [-6.76, 3.89, 14.59], [-8.37, 1.98, 15.87], [-9.11, 4.69, 15.87], [-5.0, 0.93, 16.41], [-7.5, 3.67, 16.41], [-5.89, 2.65, 16.95], [-6.63, 5.36, 16.96], [-8.24, 3.44, 18.24], [-9.26, 0.69, 18.27], [-5.87, 4.26, 19.55], [-6.61, 1.48, 19.55], [-7.46, 3.2, 20.11], [-5.0, 0.46, 20.09], [-8.54, 4.86, 20.86], [-9.11, 2.11, 20.63], [-5.74, 0.31, 21.91], [-6.7, 3.04, 21.89], [-8.6, 0.35, 24.08], [-8.85, 2.94, 23.27], [-9.62, 4.65, 23.04], [-6.98, 2.22, 23.79], [-4.67, 5.39, 25.86], [-6.54, 4.16, 24.44], [-7.99, 2.46, 25.72], [-1.79, 4.76, 7.18], [-3.51, 2.9, 8.43], [-4.15, 0.16, 8.49], [-14.99, 1.8, 9.13], [-2.52, 4.57, 8.93], [-0.96, 3.46, 9.51], [-1.63, 0.79, 9.52], [-3.17, 4.37, 10.8], [-4.21, 1.62, 10.94], [-0.87, 5.19, 12.17], [-1.59, 2.42, 12.18], [-2.5, 4.13, 12.73], [0.0, 1.39, 12.73], [-3.39, 0.37, 13.27], [-4.13, 3.08, 13.28], [-0.74, 1.16, 14.55], [-1.76, 3.89, 14.59], [-3.37, 1.98, 15.87], [-4.11, 4.69, 15.87], [0.0, 0.93, 16.41], [-2.5, 3.67, 16.41], [-0.89, 2.65, 16.95], [-1.63, 5.36, 16.96], [-3.24, 3.44, 18.24], [-4.26, 0.69, 18.27], [-0.87, 4.26, 19.55], [-1.61, 1.48, 19.55], [-2.52, 3.2, 20.09], [-0.01, 0.46, 20.09], [-3.37, 4.95, 20.62], [-4.15, 2.16, 20.62], [-0.7, 0.15, 21.94], [-1.85, 2.8, 21.91], [-3.51, 1.6, 24.1], [-4.17, 4.12, 23.2], [-5.13, 5.65, 23.94], [-2.32, 3.32, 23.81], [-0.9, 1.64, 24.44], [-0.01, 4.9, 25.56], [-2.13, 3.25, 26.95], [-11.79, 4.76, 7.18], [-13.51, 2.9, 8.43], [-14.15, 0.16, 8.49], [-9.99, 1.8, 9.13], [-12.52, 4.57, 8.93], [-10.96, 3.46, 9.51], [-11.63, 0.79, 9.52], [-13.17, 4.37, 10.8], [-14.21, 1.62, 10.94], [-10.87, 5.19, 12.17], [-11.59, 2.42, 12.18], [-12.5, 4.13, 12.73], [-10.0, 1.39, 12.73], [-13.39, 0.37, 13.27], [-14.13, 3.08, 13.28], [-10.74, 1.16, 14.55], [-11.76, 3.89, 14.59], [-13.37, 1.98, 15.87], [-14.11, 4.69, 15.87], [-10.0, 0.93, 16.41], [-12.5, 3.67, 16.41], [-10.89, 2.65, 16.95], [-11.63, 5.36, 16.96], [-13.24, 3.44, 18.24], [-14.26, 0.69, 18.27], [-10.87, 4.26, 19.55], [-11.61, 1.48, 19.55], [-12.52, 3.21, 20.1], [-10.02, 0.47, 20.06], [-13.39, 4.93, 20.61], [-14.11, 2.13, 20.66], [-10.75, 0.24, 21.9], [-11.64, 3.01, 21.98], [-13.33, 1.12, 23.19], [-13.9, 3.88, 23.24], [-14.9, 0.09, 23.77], [-12.39, 2.75, 23.82], [-10.97, 1.58, 24.44], [-11.19, 4.28, 24.33], [-13.18, 2.62, 25.6], [-2.19, 0.61, 37.63], [-14.7, 3.36, 36.27], [-10.99, 3.35, 35.97], [-0.16, 0.61, 36.16], [-12.86, 0.61, 34.42], [-1.54, 0.61, 33.97], [-11.13, 3.36, 32.27], [-14.88, 3.36, 32.27], [-11.13, 0.61, 32.27], [-1.53, 0.59, 30.38], [-12.97, 0.63, 30.12], [-14.55, 3.45, 27.65], [-10.95, 3.36, 28.74], [-0.06, 0.53, 28.44], [-2.22, 0.55, 26.53], [-9.69, 0.61, 37.63], [-7.2, 3.36, 36.27], [-3.49, 3.35, 35.97], [-7.66, 0.61, 36.16], [-5.36, 0.61, 34.42], [-9.04, 0.61, 33.97], [-3.63, 3.36, 32.27], [-7.38, 3.36, 32.27], [-3.63, 0.61, 32.27], [-9.08, 0.57, 30.18], [-5.55, 0.71, 30.14], [-6.51, 3.96, 27.17], [-3.42, 3.32, 28.9], [-7.44, 5.9, 28.34], [-9.66, 0.7, 26.49]], "largest_force_eV_per_A": 0.044}, "notes_on_the_results": {"warnings": ["ZnSnF₆'s bare levels, and so the dipole, are those of its partly filled plane, and may be far from a real surface's. So may the line-up, where the crystals hardly bond.", "The Fermi level has reached r²SCAN's own conduction band, whose carriers hold it back, so the barriers are less sure. The edges are read just behind the relaxed atoms.", "Ba₃SnO has few states at its Fermi level, which its faces, strain or doping can therefore move, and it's calculated without spin–orbit coupling. On this k-mesh its slab shows a gap of 0.15 eV, within which that level is unsure, and the standard errors allow half of it.", "The joined cell has rearranged, moving an atom of F in ZnSnF₆ by 2.7 Å and an atom of Ba in Ba₃SnO by 1.6 Å, and another search could end elsewhere.", "The crystals have begun to react or mix, and the values include that. These atoms have lost at least half of their shortest bonds to their own crystal, and are bonded to the other: 3 F of ZnSnF₆ (from Sn to Ba), 1 F of ZnSnF₆ (from Zn to Ba) and 1 Ba of Ba₃SnO (from O to F).", "In the joined cell, through much of the slab of Ba₃SnO, some distances between neighbours have changed by about 0.4 Å beyond any strain, so it may no longer have the structure that is named."]}, "run_times": ["structure search with the learned potential PET-MAD and D3 (150 atoms): 564 s on 16 vCPUs (AMD EPYC).", "r²SCAN+rVV10 potentials and edges of a bulk crystal in our DFT code (8 atoms): 4 s on 16 vCPUs (AMD EPYC).", "HSE06 band edges of a bulk crystal in our DFT code (8 atoms): 13 s on 16 vCPUs (AMD EPYC).", "r²SCAN+rVV10 relaxation of a slab in our DFT code, 3 runs (120 to 150 atoms): 134 to 1,819 s each on 16 vCPUs (AMD EPYC, Intel Xeon).", "r²SCAN+rVV10 single point of a slab in our DFT code, 2 runs (120 to 150 atoms): 157 to 691 s each on 60 vCPUs (AMD EPYC).", "r²SCAN+rVV10 relaxation of a slab in our DFT code (30 atoms): 205 s on 16 vCPUs (Intel Xeon).", "r²SCAN+rVV10 single point of a slab in our DFT code (30 atoms): 205 s on 16 vCPUs (Intel Xeon)."]}